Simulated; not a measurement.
{"formula": "La5Ir2Cu", "space_group": "I4/mcm", "property": "magnetic ground state among collinear orders", "method": {"name": "r²SCAN", "program": "dft", "known_error": "On metals with no moment on V to Ni or in an f shell in our tests, it told rightly whether a magnet has a net moment or is an antiferromagnet in 4 of 7, gave moments to 7 of 18 that have no magnetic order, and made weak magnets' moments several times too large. Its competing phases and elements may have used any of our builds. Put on one zero, their energies agreed within 0.13 meV per atom in nine of ten, but about one magnetic run in fifty ended in another state."}, "notes": ["The moments are spins alone, and a site's is that within a sphere whose radius is about 0.4 of its atom's shortest bond.", "A label such as La2 counts that element's sites, in the structure's order.", "The values with spin–orbit coupling rest on a further run, with no atom moved and the spins started along c. All the others leave it out.", "The polarisation is averaged over about 0.1 eV."], "caution": "Some of these results are doubtful; see the notes after them.", "values": {"magnetic_order": "ferromagnetic", "kind_of_order_is_decided_in_this_method": true, "net_moment_μB_per_formula_unit": 1.03, "magnetisation_T": 0.054, "site_moments_μB": {"La2": 0.07, "Cu": 0.05}, "spin_polarisation_at_fermi_level_percent": 12, "with_spin_orbit": {"net_spin_moment_μB_per_formula_unit": 0.93}, "without_it_on_the_same_k_points": {"net_spin_moment_μB_per_formula_unit": 1.06}, "list_of_orders": [{"order": "parallel spins", "energy_meV_per_magnetic_atom": 0}, {"order": "no moments", "energy_meV_per_magnetic_atom": 4.5}]}, "structure": {"cell": {"a": 8.019, "c": 13.851}, "sites": [["La", "4c", 0, 0, 0], ["La", "16l", 0.1637, 0.6637, 0.1353], ["Ir", "8h", 0.3637, 0.8637, 0], ["Cu", "4a", 0, 0, 0.25]], "relaxed_in": "r²SCAN", "starting_structure": "a guess, made by putting other elements into a known structure and scaling its cell"}, "ground_state": {"method": "r²SCAN", "program": "dft", "energy_above_hull_meV_per_atom": 63}, "notes_on_the_results": {"notes": ["By their coarse meshes of k-points, the list's energies can be several meV off.", "DFT often gives a metal weak moments that the real one lacks, so this one's may not be real.", "This is the lowest state found from eight collinear starts. The list's distances and energies, per magnetic atom, are from rougher runs with fewer k-points, on the structure relaxed from parallel spins. With the full k-points, and relaxed only where that promised a gain, the best other state lies 4.8 meV per magnetic atom higher. The atoms that count as magnetic here are 4/5 of the La and all of the Cu."]}}